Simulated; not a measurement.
{"series": "Adsorption of NHx on a free monolayer of MoS₂, with one top S in 16 missing", "what_changes": "the number of H", "about": "These values are gathered from the members' own records, and the series may have further members that aren't given here. A pair of members is compared in the methods that have both. The methods disagree on it if two put it in opposite orders, each by more than any stated margin, and it's otherwise too close to tell if one is within that margin. Signs are counted likewise. A percentage is null where the mean size is within the margin. Agreement between methods doesn't show that they're right.", "quantities": [{"quantity": "adsorption energy, in eV", "methods_and_checks": ["Plane-wave PAW DFT, with one adsorbate in a periodic slab's cell. A learned potential proposed the poses, r²SCAN+rVV10 relaxed the best, and the other functionals took its lowest structure, which they relaxed again on metals and left as it was elsewhere, so another form may be lower in them. Each value is for the lowest structure found in which the adsorbate stays whole, counted from the clean slab and the free adsorbate, and is negative for binding. A member that reacted in every start, or in effect in its lowest structure, is missing. Reactions weren't searched for and no barrier was calculated, so a member with no remark on a lower product may be only metastable too. Members can also differ in their cell, as each one's coverage shows, and unlike surfaces in their slab's thickness and in how fully they're ended."], "members": [{"member": "N", "note": "0.7 per nm²; N bonded to the surface's Mo at 2.00 Å, reaching below the outermost atoms; its class is unchecked against measurements", "r²SCAN+rVV10": -5.89, "rev-vdW-DF2": -6.19, "RPBE-D3": -5.81, "HSE06-D3": -5.86, "ωB97M-V": -5.77}, {"member": "NH2", "note": "0.7 per nm²; N bonded to the surface's Mo at 2.18 Å, hydrogen-bonded; its class is unchecked against measurements", "r²SCAN+rVV10": -3.2, "rev-vdW-DF2": -3.14, "RPBE-D3": -2.87, "HSE06-D3": -3.49, "ωB97M-V": -3.79}, {"member": "NH3", "note": "0.7 per nm²; N bonded to the surface's Mo at 2.38 Å, hydrogen-bonded; its class is unchecked against measurements", "r²SCAN+rVV10": -0.28, "rev-vdW-DF2": -0.23, "RPBE-D3": -0.15, "HSE06-D3": -0.42, "ωB97M-V": -0.38}], "agreement": {"margin": 0.05, "all methods": {"on_each_member's_sign": {"agree": 3, "disagree": 0}, "on_each_pair's_order": {"agree": 3, "disagree": 0}}, "rev-vdW-DF2 against r²SCAN+rVV10": {"on_each_member's_sign": {"agree": 3, "disagree": 0}, "on_each_pair's_order": {"agree": 3, "disagree": 0}, "mean_difference": -0.0633, "mean_absolute_difference_as_percent_of_the_mean_size": 4.4, "mean_absolute_difference_in_changes_between_members_as_percent_of_their_mean_size": 6.4}, "RPBE-D3 against r²SCAN+rVV10": {"on_each_member's_sign": {"agree": 3, "disagree": 0}, "on_each_pair's_order": {"agree": 3, "disagree": 0}, "mean_difference": 0.18, "mean_absolute_difference_as_percent_of_the_mean_size": 5.8, "mean_absolute_difference_in_changes_between_members_as_percent_of_their_mean_size": 4.5}, "HSE06-D3 against r²SCAN+rVV10": {"on_each_member's_sign": {"agree": 3, "disagree": 0}, "on_each_pair's_order": {"agree": 3, "disagree": 0}, "mean_difference": -0.133, "mean_absolute_difference_as_percent_of_the_mean_size": 4.9, "mean_absolute_difference_in_changes_between_members_as_percent_of_their_mean_size": 5.7}, "ωB97M-V against r²SCAN+rVV10": {"on_each_member's_sign": {"agree": 3, "disagree": 0}, "on_each_pair's_order": {"agree": 3, "disagree": 0}, "mean_difference": -0.19, "mean_absolute_difference_as_percent_of_the_mean_size": 8.6, "mean_absolute_difference_in_changes_between_members_as_percent_of_their_mean_size": 12.7}}}]}